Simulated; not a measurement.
{"property": "nucleation of a metal on a surface: a small cluster, flat against heaped", "metal": "Sn", "atoms": 6, "substrate": "monolayer MoTe₂", "series": ["Sn clusters on monolayer MoTe₂, by the number of atoms", "Clusters of 6 atoms on monolayer MoTe₂, by the metal", "Clusters of 6 Sn atoms, by the substrate"], "slab": "It's one free-standing layer. Its cell has 48 atoms.", "method": "Plane-wave PAW DFT, with a dipole correction, a 2×2 k-mesh and 0.03 eV of Gaussian smearing, from which the energies are extrapolated to none. r²SCAN+rVV10 (cutoff 450 eV) chose the structures. PBEsol (420 eV) and rev-vdW-DF2 (420 eV) relaxed those again wherever they give a value, with no wider search. Each of these has its own lattice constant. HSE06+D3(BJ) (420 eV) gives single points on r²SCAN+rVV10's structures. In the DFT code each final energy had a search for lower electronic states with collinear spins, which doesn't try every magnetic order. There is no spin–orbit, zero-point or thermal term, and no vibrations were calculated. The free atom is in each method's lowest state, which needn't be the real atom's.", "search": "The learned potentials PET-MAD-S v1.6.0 and PET-OMat-S v1.0.0 (with D3) and a third one relaxed 490 random, grown and altered starts, and any that split or came within 4.3 Å of its periodic image was dropped. r²SCAN+rVV10 at 450 eV on a 1×1 k-mesh shifted off Γ began to relax 22 of their low structures, and went on with 8, of which 3 had the full settings. A potential also chose some of the relaxations' steps, but every structure here ends on DFT's own forces (at most 0.06 eV/Å, or 0.08 in the other relaxed methods). In PBEsol the lone adatom is a lower one, at another site or spin than the one that is printed, from a separate search for its diffusion in the same cell. The clusters had no such search, so that is left out of the agreement on the binding's sign.", "definitions": "A cluster is heaped if an atom sits on top of others, or stands over 1.2 Å above one and clearly further from the slab, so an upright one counts. Any other is called flat, and can be tilted, puckered or even three-dimensional. Either may be a saddle. One under which a bond of the slab has parted counts apart, as reacted. Reactions, alloying and defects weren't searched for. But for their difference, the energies are of the lower of flat and heaped, and a positive binding is a gain.", "known_errors": "This method missed our own marks against measurements. In r²SCAN+rVV10, dimers' binding on metals had a median error of 47% (0.09 eV; always guessing the measured median gives 34%), too strong in 6 of 14, with the right sign in 10 of 11 changes over 0.1 eV. Lone atoms' binding, nearly all on metals, had a median error of 26% (0.53 eV; always guessing the measured median gives 15%), too strong in 21 of 26, with the right sign in 48 of 62 changes over 0.1 eV. Whether the flat cluster of six is the lower gave the observed wetting in 50 of 59 pairs, and wrongly said 'wets' in 9 and 'does not wet' in 0, while guessing that metals alone are wetted gets 50. No nitride, silica or passivated face was among these. A search of twice the effort from another seed, on 25 random pairs of this sort, ended over 0.1 eV lower for 8 of 129 structures and as much higher for 1 (by at most 1.2 eV, or 11% of that one's binding against free atoms). It found 6 forms that the first hadn't, and missed 3. With a denser mesh (and a metal one layer thicker) or a wider sheet, the binding per atom of 12 clusters of four against free atoms moved by at most 0.09 eV (2%). Heaped less flat moved by at most 0.11 eV (10% of its mean size), but for one case whose new search missed the lowest heap, by 2.0 eV.", "doubts": ["Some of these results are doubtful; see the notes after them."], "note": "Its flat form's atoms differ in height by 0.9 Å, so that form isn't a level layer.", "energies_eV": {"heaped less flat, for the whole cluster (positive if flat is lower)": {"r²SCAN+rVV10": -1.21, "PBEsol": -1.25, "rev-vdW-DF2": -1.15, "HSE06+D3(BJ)": -0.71}, "binding per atom, against lone adatoms": {"r²SCAN+rVV10": 1.6, "PBEsol": 1.71, "rev-vdW-DF2": 1.6, "HSE06+D3(BJ)": 1.44}, "binding of the last atom, against a lone adatom": {"r²SCAN+rVV10": 2.29, "PBEsol": 2.44, "rev-vdW-DF2": 2.23}, "binding per atom, against free atoms": {"r²SCAN+rVV10": 2.8, "PBEsol": 2.98, "rev-vdW-DF2": 2.77, "HSE06+D3(BJ)": 2.88}, "binding against two clusters, of 4 and 2 atoms": {"r²SCAN+rVV10": 2.68, "PBEsol": 2.72, "rev-vdW-DF2": 2.41, "HSE06+D3(BJ)": 1.92}, "binding against two clusters, of 3 and 3 atoms": {"r²SCAN+rVV10": 2.65, "PBEsol": 2.71, "rev-vdW-DF2": 2.52}}, "agreement_on_the_sign": {"heaped less flat, for the whole cluster (positive if flat is lower)": "all 4 methods agree", "binding per atom, against lone adatoms": "all 3 methods agree"}, "structures_in_r²SCAN+rVV10": {"surface_cell_ang": [[14.16, 0.0], [7.08, 12.26]], "flat": {"shape": "three-dimensional", "raised_atoms": 0, "distances_between_neighbours_ang": [2.8, 2.81, 2.86, 2.87, 2.88, 2.89, 3.06, 3.08, 3.08], "each_atom's_nearest_in_the_slab_ang": ["Te 3.43", "Te 3.11", "Te 3.82", "Te 4.22", "Te 3.03", "Te 3.48"], "heights_over_the_clean_slab's_highest_atom_but_H_ang": [3.3, 2.98, 3.61, 3.84, 2.94, 3.21], "largest_move_of_a_slab_atom_but_H_ang": 0.06, "bader_charge_e": 0.26, "atoms'_Hirshfeld_moments_muB": [-0.3, 0.0, 0.1, -0.2, 0.0, 0.3], "moment_of_the_cell_muB": 0.0, "highest_filled_and_lowest_empty_level_on_the_mesh_from_the_vacuum_eV": [-4.49, -4.1], "binding_within_the_cluster_lifted_off_and_frozen_eV": 14.08, "binding_of_that_frozen_cluster_to_the_slab_eV": 1.49, "distance_to_its_periodic_image_ang": 9.2, "atoms_from_its_middle_ang": ["Sn -3.27 0.10 -0.02", "Sn -0.80 1.52 -0.33", "Sn -0.98 -1.49 0.30", "Sn 1.71 -0.05 0.53", "Sn 1.51 -2.76 -0.37", "Sn 1.83 2.68 -0.10"], "nearest_slab_atoms_ang": ["Te 1.48 -2.19 -3.35", "Te -0.31 0.91 -3.34", "Te -3.84 0.89 -3.31", "Te 1.48 3.96 -3.32"]}, "heaped": {"shape": "three-dimensional", "raised_atoms": 3, "distances_between_neighbours_ang": [2.87, 2.89, 2.89, 2.9, 2.9, 2.92, 2.92, 2.92, 3.22, 3.22, 3.37, 3.41, 3.44], "each_atom's_nearest_in_the_slab_ang": ["Te 3.67", "Te 5.93", "Te 3.60", "Te 5.78", "Te 3.85", "Te 6.15"], "heights_over_the_clean_slab's_highest_atom_but_H_ang": [3.39, 5.79, 3.45, 5.76, 3.42, 5.93], "largest_move_of_a_slab_atom_but_H_ang": 0.03, "bader_charge_e": 0.07, "atoms'_Hirshfeld_moments_muB": [0.0, 0.0, 0.0, 0.0, 0.0, 0.0], "moment_of_the_cell_muB": 0.0, "highest_filled_and_lowest_empty_level_on_the_mesh_from_the_vacuum_eV": [-5.14, -3.83], "binding_within_the_cluster_lifted_off_and_frozen_eV": 16.05, "binding_of_that_frozen_cluster_to_the_slab_eV": 0.73, "distance_to_its_periodic_image_ang": 10.4, "atoms_from_its_middle_ang": ["Sn 2.03 0.14 -1.23", "Sn -1.99 -0.11 1.17", "Sn -0.56 -1.10 -1.18", "Sn 0.68 1.09 1.14", "Sn -0.92 1.78 -1.21", "Sn 0.76 -1.79 1.31"], "nearest_slab_atoms_ang": ["Te -0.77 -2.03 -4.64", "Te 1.02 1.06 -4.63", "Te -2.54 1.04 -4.62", "Te 2.79 -2.02 -4.62"]}}, "states_in_HSE06+D3(BJ)": {"flat": {"moment_of_the_cell_muB": 0.0, "highest_filled_and_lowest_empty_level_on_the_mesh_from_the_vacuum_eV": [-4.48, -3.94]}, "heaped": {"moment_of_the_cell_muB": 0.0, "highest_filled_and_lowest_empty_level_on_the_mesh_from_the_vacuum_eV": [-5.28, -3.64]}, "clean slab": {"band_edges_from_the_vacuum_on_a_3x3_mesh_through_Gamma_eV": [-5.21, -3.7]}, "D3's_part_of_heaped_less_flat_which_can_jump_with_coordination_eV": 0.95}, "lone_adatom": {"binding_against_the_free_atom_eV": {"r²SCAN+rVV10": 1.2, "PBEsol": 1.27, "rev-vdW-DF2": 1.18, "HSE06+D3(BJ)": 1.44}, "in_r²SCAN+rVV10": {"each_atom's_nearest_in_the_slab_ang": ["Te 2.83"], "heights_over_the_clean_slab's_highest_atom_but_H_ang": [2.74], "largest_move_of_a_slab_atom_but_H_ang": 0.09, "bader_charge_e": 0.14, "atoms'_Hirshfeld_moments_muB": [1.4], "moment_of_the_cell_muB": 2.0, "highest_filled_and_lowest_empty_level_on_the_mesh_from_the_vacuum_eV": [-4.57, -3.8]}}, "free_atom's_unpaired_electrons": {"r²SCAN+rVV10": 2.0, "PBEsol": 2.0, "rev-vdW-DF2": 2.0, "HSE06+D3(BJ)": 2.0}, "clean_slab_in_r²SCAN+rVV10": {"band_edges_from_the_vacuum_on_a_3x3_mesh_through_Gamma_eV": [-5.07, -3.9]}, "other_runs": "Those of the lone adatom, the clean slab and the other references are in this pair's record of two atoms, and each smaller cluster's in its own.", "notes_on_the_results": {"doubts": ["The program questioned the state or energy of the flat cluster in HSE06+D3(BJ) (unconfirmed_state), the free atom in PBEsol (fractionally_occupied_shell) and the free atom in rev-vdW-DF2 (fractionally_occupied_shell)."]}, "run_times": ["relaxations with a learned potential, and not DFT, 5 runs (54 atoms): 1 to 22 s each on one shared H100.", "search for a cluster's structures on the learned potential PET-MAD-S v1.6.0 (54 atoms): 185 s on 8 vCPUs (Intel Xeon).", "search for a cluster's structures on the learned potential PET-OMat-S v1.0.0 (54 atoms): 138 s on 8 vCPUs (Intel Xeon).", "r²SCAN+rVV10 points of a first look at a cluster, in the DFT code, 7 runs (54 atoms): 12 to 14 s each on one H100.", "r²SCAN+rVV10 points of a first look at a cluster (first steps chosen on PET-MAD-S v1.6.0, corrected to them), in the DFT code, 9 runs (54 atoms): 19 to 32 s each on one H100.", "r²SCAN+rVV10 points of a first look at a cluster (first steps chosen on PET-OMat-S v1.0.0, corrected to them), in the DFT code, 6 runs (54 atoms): 18 to 19 s each on one H100.", "r²SCAN+rVV10 points that relax a cluster (first steps chosen on PET-OMat-S v1.0.0, corrected to them), in the DFT code, 2 runs (54 atoms): 15 to 17 s each on one H100.", "r²SCAN+rVV10 points that relax a cluster (first steps chosen on PET-MAD-S v1.6.0, corrected to them), in the DFT code, 4 runs (54 atoms): 18 to 29 s each on one H100.", "r²SCAN+rVV10 points that relax a cluster, in the DFT code, 2 runs (54 atoms): 14 to 23 s each on one H100.", "r²SCAN+rVV10 points that relax a cluster, with the search for lower states (first steps chosen on PET-MAD-S v1.6.0, corrected to them), in the DFT code, 2 runs (54 atoms): 34 to 44 s each on one H100.", "r²SCAN+rVV10 points that relax a cluster, with the search for lower states, in the DFT code (54 atoms): 25 s on one H100.", "PBEsol points that relax a cluster, with the search for lower states (first steps chosen on PET-MAD-S v1.6.0, corrected to them), in the DFT code, 2 runs (54 atoms): 25 to 41 s each on one H100.", "rev-vdW-DF2 points that relax a cluster, with the search for lower states (first steps chosen on PET-MAD-S v1.6.0, corrected to them), in the DFT code, 2 runs (54 atoms): 25 to 29 s each on one H100.", "HSE06+D3(BJ) single point of a cluster on its slab, with the search for lower states, in the DFT code, 2 runs (54 atoms): 62 to 106 s each on one H100.", "r²SCAN+rVV10 single points of a cluster lifted off its slab, with the search for lower states, in the DFT code, 2 runs (6 atoms): 12 to 13 s each on one H100."]}